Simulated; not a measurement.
{"series": "Adsorption of compounds of Hf on TiN(111), with a full layer of O in the places of the next N, and H on one O in three", "what_changes": "the ligands", "about": "These values are gathered from the members' own records, and the series may have further members that aren't given here. A pair of members is compared in the methods that have both. The methods disagree on it if two put it in opposite orders, each by more than any stated margin, and it's otherwise too close to tell if one is within that margin. Signs are counted likewise. A percentage is null where the mean size is within the margin. Agreement between methods doesn't show that they're right.", "quantities": [{"quantity": "adsorption energy, in eV", "methods_and_checks": ["Plane-wave PAW DFT, with one adsorbate in a periodic slab's cell. A learned potential proposed the poses, r²SCAN+rVV10 relaxed the best, and the other functionals took its lowest structure, which they relaxed again on metals and left as it was elsewhere, so another form may be lower in them. Each value is for the lowest structure found in which the adsorbate stays whole, counted from the clean slab and the free adsorbate, and is negative for binding. A member that reacted in every start, or in effect in its lowest structure, is missing. Reactions weren't searched for and no barrier was calculated, so a member with no remark on a lower product may be only metastable too. Members can also differ in their cell, as each one's coverage shows, and unlike surfaces in their slab's thickness and in how fully they're ended."], "members": [{"member": "HfF4", "note": "1.1 per nm²; Hf bonded to the surface's O at 2.22 Å, hydrogen-bonded; its class is unchecked against measurements", "r²SCAN+rVV10": -1.88, "rev-vdW-DF2": -1.57, "vdW-DF2": -1.51}, {"member": "HfCl4", "note": "1.1 per nm²; Hf bonded to the surface's O at 2.02 Å, hydrogen-bonded; its class is unchecked against measurements", "r²SCAN+rVV10": -1.36, "rev-vdW-DF2": -1.14, "vdW-DF2": -0.91}, {"member": "HfBr4", "note": "1.1 per nm²; Hf bonded to the surface's O at 2.02 Å, hydrogen-bonded; its class is unchecked against measurements", "r²SCAN+rVV10": -1.38, "rev-vdW-DF2": -1.16, "vdW-DF2": -0.87}, {"member": "HfI4", "note": "1.1 per nm²; Hf bonded to the surface's O at 2.02 Å, hydrogen-bonded; its class is unchecked against measurements", "r²SCAN+rVV10": -1.44, "rev-vdW-DF2": -1.24, "vdW-DF2": -0.89}, {"member": "Hf(OMe)4", "note": "1.1 per nm²; Hf bonded to the surface's O at 2.16 Å, hydrogen-bonded; counted from the monomer, though its vapour can be largely dimers; its class is unchecked against measurements", "r²SCAN+rVV10": -2.3, "rev-vdW-DF2": -2.05, "vdW-DF2": -1.72}, {"member": "HfCp2Cl2", "note": "1.1 per nm²; hydrogen-bonded; its class is unchecked against measurements", "r²SCAN+rVV10": -1.08, "rev-vdW-DF2": -0.94, "vdW-DF2": -0.92}, {"member": "HfCp2Me2", "note": "1.1 per nm²; no bond to the surface; its class is unchecked against measurements", "r²SCAN+rVV10": -1.02, "rev-vdW-DF2": -0.86, "vdW-DF2": -0.82}, {"member": "Hf(OEt)4", "note": "0.6 per nm²; Hf bonded to the surface's O at 2.17 Å, hydrogen-bonded; counted from the monomer, though its vapour can be largely dimers; the search also met a lower product of a reaction, at -2.76 eV in r²SCAN+rVV10; its class is unchecked against measurements", "r²SCAN+rVV10": -2.63, "rev-vdW-DF2": -2.34, "vdW-DF2": -2.0}, {"member": "Hf(MeCp)2Me(OMe)", "note": "0.6 per nm²; hydrogen-bonded; its class is unchecked against measurements", "r²SCAN+rVV10": -1.29, "rev-vdW-DF2": -1.12, "vdW-DF2": -1.09}, {"member": "Hf(NMe2)4", "note": "0.6 per nm²; no bond to the surface; the search also met a lower product of a reaction, at -3.11 eV in r²SCAN+rVV10; its class is unchecked against measurements", "r²SCAN+rVV10": -0.92, "vdW-DF2": -1.01}, {"member": "HfCp(NMe2)3", "note": "0.6 per nm²; no bond to the surface; the search also met a lower product of a reaction, at -1.85 eV in r²SCAN+rVV10; its class is unchecked against measurements", "r²SCAN+rVV10": -1.0, "vdW-DF2": -1.05}, {"member": "Hf(OiPr)4", "note": "0.6 per nm²; Hf bonded to the surface's O at 2.20 Å, hydrogen-bonded; counted from the monomer, though its vapour can be largely dimers; its class is unchecked against measurements", "r²SCAN+rVV10": -2.76, "rev-vdW-DF2": -2.44, "vdW-DF2": -2.08}, {"member": "Hf(NEtMe)4", "note": "0.6 per nm²; hydrogen-bonded; the search also met a lower product of a reaction, at -3.04 eV in r²SCAN+rVV10; its class is unchecked against measurements", "r²SCAN+rVV10": -1.15, "rev-vdW-DF2": -0.95, "vdW-DF2": -0.92}, {"member": "Hf(OtBu)4", "note": "0.6 per nm²; Hf bonded to the surface's O at 2.32 Å, hydrogen-bonded; the search also met a lower product of a reaction, at -2.34 eV in r²SCAN+rVV10; its class is unchecked against measurements", "r²SCAN+rVV10": -1.73, "rev-vdW-DF2": -1.28, "vdW-DF2": -0.96}, {"member": "Hf(NEt2)4", "note": "0.6 per nm²; hydrogen-bonded; the search also met a lower product of a reaction, at -2.74 eV in r²SCAN+rVV10; its class is unchecked against measurements", "r²SCAN+rVV10": -1.46, "rev-vdW-DF2": -1.19, "vdW-DF2": -1.1}], "agreement": {"margin": 0.05, "all methods": {"on_each_member's_sign": {"agree": 15, "disagree": 0}, "on_each_pair's_order": {"agree": 64, "disagree": 17, "too_close_to_tell": 24}}, "vdW-DF2 against r²SCAN+rVV10": {"on_each_member's_sign": {"agree": 15, "disagree": 0}, "on_each_pair's_order": {"agree": 67, "disagree": 17, "too_close_to_tell": 21}, "mean_difference": 0.37, "mean_absolute_difference_as_percent_of_the_mean_size": 24.9, "mean_absolute_difference_in_changes_between_members_as_percent_of_their_mean_size": 46.4}, "rev-vdW-DF2 against r²SCAN+rVV10": {"on_each_member's_sign": {"agree": 13, "disagree": 0}, "on_each_pair's_order": {"agree": 70, "disagree": 0, "too_close_to_tell": 8}, "mean_difference": 0.246, "mean_absolute_difference_as_percent_of_the_mean_size": 14.9, "mean_absolute_difference_in_changes_between_members_as_percent_of_their_mean_size": 14.4}}}]}